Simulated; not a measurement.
{"material": "NiAs", "structure_type": "space group P6_3/mmc", "space_group": "P6_3/mmc (194)", "method": "Plane-wave PAW DFT, on a perfect, fully ordered crystal. r²SCAN, PBEsol and RPBE each relaxed it at 0 K within its space group, and searched its primitive cell for a lower electronic or magnetic state. Each keeps its own lattice. The main method is r²SCAN, whose lattice and moments any further method takes, with no such search. Spin–orbit coupling is left out unless it's named. The values are thermal means at 295 K over the interpolated bands' Fermi surface, of both spins. ρλ is the resistivity times the mean free path if every state has the same path, and at equal specularity and reflection a lower one usually means that walls and grain boundaries cost less. Its mean is that of the mean conductivity. The ballistic conductance is per area of the named plane. Sheets are counted in the double-zone scheme where the space group sticks bands together. A separate HSE06 run did search for a lower state, and the doubts give its result. These values have no lab check of their own.", "conventional_cell_by_method": {"r²SCAN": {"a_A": 3.6034, "c_A": 5.0113}, "PBEsol": {"a_A": 3.5995, "c_A": 4.9441}, "RPBE": {"a_A": 3.6776, "c_A": 5.0856}}, "primitive_cell_in_r²SCAN": {"vectors_A": [[3.6034, 0.0, 0.0], [-1.8017, 3.1206, 0.0], [0.0, 0.0, 5.0113]], "fractional_sites": [["Ni", 0.0, 0.0, 0.0], ["Ni", 0.0, 0.0, 0.5], ["As", 0.3333, 0.6667, 0.25], ["As", 0.6667, 0.3333, 0.75]]}, "doubts": ["Some of these results are doubtful; see the notes after them."], "by_method": {"r²SCAN": {"rho_lambda_1e-16_ohm_m2": {"along a": 8.88, "along c": 7.81, "mean": 8.49}, "ballistic_conductance_1e15_S_m2": {"(0001)": 0.994, "(10-10)": 0.856, "(11-20)": 0.883, "(10-11)": 0.877, "mean over all planes": 0.883}, "area_of_both_spins_per_A2": 36.0, "mean_speed_1e5_m_s": 7.66, "states_per_eV_and_atom": 0.453}, "PBEsol": {"rho_lambda_1e-16_ohm_m2": {"along a": 8.21, "along c": 7.61, "mean": 8.0}, "ballistic_conductance_1e15_S_m2": {"(0001)": 1.03, "(10-10)": 0.92, "(11-20)": 0.941, "(10-11)": 0.932, "mean over all planes": 0.937}, "area_of_both_spins_per_A2": 38.2, "mean_speed_1e5_m_s": 7.03, "states_per_eV_and_atom": 0.56}, "RPBE": {"rho_lambda_1e-16_ohm_m2": {"along a": 8.39, "along c": 7.92, "mean": 8.23}, "ballistic_conductance_1e15_S_m2": {"(0001)": 0.99, "(10-10)": 0.897, "(11-20)": 0.921, "(10-11)": 0.908, "mean over all planes": 0.912}, "area_of_both_spins_per_A2": 37.2, "mean_speed_1e5_m_s": 6.59, "states_per_eV_and_atom": 0.614}, "r²SCAN with spin–orbit coupling": {"rho_lambda_1e-16_ohm_m2": {"along a": 8.91, "along c": 7.88, "mean": 8.54}, "ballistic_conductance_1e15_S_m2": {"(0001)": 0.986, "(10-10)": 0.852, "(11-20)": 0.879, "(10-11)": 0.872, "mean over all planes": 0.878}, "area_of_both_spins_per_A2": 35.8, "mean_speed_1e5_m_s": 7.59, "states_per_eV_and_atom": 0.453}, "LAK": {"rho_lambda_1e-16_ohm_m2": {"along a": 9.43, "along c": 8.03, "mean": 8.91}, "ballistic_conductance_1e15_S_m2": {"(0001)": 0.965, "(10-10)": 0.811, "(11-20)": 0.838, "(10-11)": 0.834, "mean over all planes": 0.842}, "area_of_both_spins_per_A2": 34.3, "mean_speed_1e5_m_s": 7.93, "states_per_eV_and_atom": 0.416}, "TASK": {"rho_lambda_1e-16_ohm_m2": {"along a": 9.01, "along c": 7.82, "mean": 8.57}, "ballistic_conductance_1e15_S_m2": {"(0001)": 0.991, "(10-10)": 0.847, "(11-20)": 0.872, "(10-11)": 0.867, "mean over all planes": 0.875}, "area_of_both_spins_per_A2": 35.7, "mean_speed_1e5_m_s": 8.02, "states_per_eV_and_atom": 0.425}, "HSE06": {"rho_lambda_1e-16_ohm_m2": {"along a": 9.39, "along c": 8.6, "mean": 9.11}, "ballistic_conductance_1e15_S_m2": {"(0001)": 0.922, "(10-10)": 0.8, "(11-20)": 0.833, "(10-11)": 0.82, "mean over all planes": 0.823}, "area_of_both_spins_per_A2": 33.6, "mean_speed_1e5_m_s": 10.1, "states_per_eV_and_atom": 0.322}}, "mean_rho_lambda": {"range_across_methods_as_percent_of_their_mean": 13.0, "over_copper's_in_the_same_functional": {"r²SCAN": 1.29, "PBEsol": 1.23, "RPBE": 1.19, "r²SCAN with spin–orbit coupling": 1.3, "LAK": 1.35, "TASK": 1.3, "HSE06": 1.38}}, "sheets_in_r²SCAN_at_0_K_with_at_least_1_percent_of_the_area": [{"copies": 1, "form": "open", "percent_of_the_area": 69.0, "mean_speed_1e5_m_s": 8.37}, {"copies": 1, "form": "closed, around holes", "percent_of_the_area": 18.0, "mean_speed_1e5_m_s": 7.66}, {"copies": 3, "form": "closed, around electrons", "percent_of_the_area": 14.0, "mean_speed_1e5_m_s": 4.02}], "percent_of_the_projected_states_within_0.1_eV_of_the_Fermi_level_in_r²SCAN": {"Ni s": 1, "Ni p": 2, "Ni d": 51, "As s": 8, "As p": 36}, "notes_on_the_results": {"doubts": ["Its lattice has imaginary harmonic phonons at 295 K in PBEsol and RPBE, of up to 2.5i meV. Whether the real crystal keeps this structure wasn't calculated.", "In HSE06 the program warned of a possible lower state, with a gap or unpaired spins, though true metals can get that warning too. A search of the primitive cell found none."]}, "run_times": ["r²SCAN relaxation of the crystal, with a search for lower electronic states, in the DFT code (4 atoms): 47 s on 32 vCPUs (Intel Xeon).", "PBEsol relaxation of the crystal, with a search for lower electronic states, in the DFT code (4 atoms): 24 s on 32 vCPUs (AMD EPYC).", "RPBE relaxation of the crystal, with a search for lower electronic states, in the DFT code (4 atoms): 30 s on 32 vCPUs (Intel Xeon).", "r²SCAN Fermi surface, in the DFT code (4 atoms): 11 s on 16 vCPUs (AMD EPYC 9R45).", "PBEsol Fermi surface, in the DFT code (4 atoms): 11 s on 16 vCPUs (AMD EPYC 9755).", "RPBE Fermi surface, in the DFT code (4 atoms): 9 s on 16 vCPUs (Intel Xeon Platinum 8488C).", "r²SCAN with spin–orbit coupling Fermi surface, in the DFT code (4 atoms): 13 s on 16 vCPUs (AMD EPYC 9R45).", "LAK Fermi surface, in the DFT code (4 atoms): 17 s on 16 vCPUs (AMD EPYC 9755).", "TASK Fermi surface, in the DFT code (4 atoms): 21 s on 16 vCPUs (Intel Xeon Platinum 8259CL).", "HSE06 Fermi surface, in the DFT code (4 atoms): 33 s on 16 vCPUs (Intel Xeon Platinum 8488C).", "HSE06 Fermi surface after a search for lower electronic states, in the DFT code (4 atoms): 104 s on 16 vCPUs (AMD EPYC 9R45)."]}